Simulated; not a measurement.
{"property": "cleavage", "host": "La2O3", "host_structure": "A-type", "plane": "(0 1 -1 2)", "series": ["The cleavage of A-type La2O3", "The cleavage of A-type crystals on (0 1 -1 2)"], "definition": "The work of separation is the energy to part the crystal at a cut, per unit area, and so is the sum of the two new faces' energies. The rigid one moves the two sides apart with no atom relaxed, and the traction is its slope with the opening. The cut is the one with the lowest relaxed work that was found in the plane's own cell, and the lowest work also counts any wider cell that was searched. Griffith's toughness is the stress intensity at which a sharp mode-I crack on this plane releases the lowest work, by anisotropic elasticity in plane strain. It is given as a range over the directions of the crack's front. It leaves out lattice trapping and plastic flow, so a ductile metal's real toughness is far higher. The z axis is the plane's normal, so a slab's upper face is (0 1 -1 2).", "method": "r²SCAN in VASP 6.6.1 (a patched build), on 35 atoms that are 15.9 Å thick, in a cell of 3.93 × 9.16 Å, with about 12.5 Å of vacuum once they're apart. The learned potential PET-MAD ranked 19 cuts of the plane's own cell, and searched the lowest for other forms, in 124 relaxations from shakes and bursts of heat. It searched 3 doubled cells likewise, for reconstructions and stepped cuts, in 2656 more. r²SCAN then relaxed the starts that are listed, and every value and structure here is DFT's. No atom was added or removed, and a reconstruction of a longer period would be missed. Forms in which N or O pairs as in a molecule were left out, where there was any other. Proposed forms in which a layer peels off were left out, since in a metastable crystal they begin another phase. So were clean faces on which the search's heat or hard shakes had put an atom on another element's site, or sunk one metal below another, which takes diffusion. The slab's middle, with 7 of its atoms, was held as in the crystal. The rest was relaxed on 6 k-points, and the energy is on 16 k-points, with Gaussian smearing of 0.07 eV and, where its faces differ, a dipole correction. A relaxation had that only if the slab has a gap and its two vacuum levels differ by over 1 eV. The closed cell has the same points in the plane, and its cut was opened by lengthening its third vector. All values are from plane waves to 600 eV and the PAW datasets La_GW and O_GW_new. Stresses were corrected for the basis's Pulay stress. Moments, parallel on each face, were tried on the atoms that lose bonds, in the rigid cut and in any low slab with a gap under 0.6 eV. A magnetic state is given if it's over 4 meV lower, so where moments are just setting in, a traction can be too high by a few per cent of the peak. PBEsol and r²SCAN+rVV10 repeated the key energies, and the traction at r²SCAN's peak, as single points on its structures, strained to their own lattices, but for r²SCAN+rVV10, which is on r²SCAN's. HSE06 repeated the relaxed work on the unstrained structures and 6 k-points, with r²SCAN's change to the finer mesh added. The other functionals had the starting moments of r²SCAN's magnetic states, and tried no others. Bader's charges are from critic2. Neighbours are listed out to 2.88 Å, or to 1.22 times the nearest one's distance if that is more, and gaps are those on the k-mesh. There is no spin–orbit coupling, zero-point motion or temperature.", "known_errors": "On the cases calculated so far, the main method missed its check against published measurements, most of them taken from abstracts or at second hand: Griffith's toughness was off by 31% (0.18 MPa√m) at the median of 37 measured planes of brittle crystals, and too low in 25, and the order was right in 92% of the pairs whose measurements differ by over 30%. The plane of lowest toughness was one that is seen to cleave most readily in 36 of 47 crystals. In a sample of planes, a finer k-mesh or a thicker slab moved the work by under 1%, but by 3% where a face reconstructs deeply. Single points in a second code, our DFT code, on the same structures gave most works within 2%, and all within about 4%. With dispersion a slab still attracts its images: twice the vacuum raised such functionals' works by up to 0.013 J/m², which is 3% of a layered crystal's. A harder search of the wider cells was then added wherever a wider form competes, except in metallic elements, but such a plane may have a still lower one. The traction is that of the cut of the lowest rigid work, and on the learned potential another cut's peak is over 10% lower in 4% of planes.", "doubts": ["Some of these results are doubtful; see the notes after them."], "rigid_work_of_separation_J_per_m2": {"r2SCAN": 2.69, "PBEsol": 2.56, "r2SCAN+rVV10": 3.05}, "relaxed_work_of_separation_J_per_m2": {"r2SCAN": 1.965, "PBEsol": 1.876, "r2SCAN+rVV10": 2.33, "HSE06": 1.793}, "relaxed_work_of_separation_in_a_wider_cell_J_per_m2": {"r2SCAN": 1.76, "PBEsol": 1.644, "r2SCAN+rVV10": 2.14, "HSE06": null}, "agreement_on_the_lowest_work": "The methods span 0.496 J/m², or 27% of their mean size.", "peak_traction_GPa": {"r2SCAN": 16.9, "PBEsol": 16.9, "r2SCAN+rVV10": 18.1}, "agreement_on_the_traction": "The methods span 1.2 GPa, or 7% of their mean size.", "opening_at_the_peak_r2SCAN_ang": 0.55, "Griffith_toughness_r2SCAN_MPa_sqrt_m": [0.452, 0.473], "stiffness_along_the_normal_r2SCAN_GPa": 160, "cut": {"bonds_broken_in_the_cell": "2 La–O of 2.36 Å, 2 La–O of 2.45 Å, 2 La–O of 2.73 Å", "outermost_atoms": "1 La on both faces", "gap_between_its_atomic_planes_ang": 1.55, "bonds_broken_per_nm2": 16.7, "rigid_work_per_broken_bond_r2SCAN_eV": 1.01}, "perfect_crystal_r2SCAN": {"space_group": "P-3m1 (164)", "conventional_cell_to_which_the_indices_refer": {"a_ang": 3.933, "c_ang": 6.125, "gamma": 120.0}, "gap_eV": 4.23, "atoms": [{"element": "La", "neighbours_ang": "3 O at 2.365, 1 O at 2.449, 3 O at 2.726", "bader_charge_e": 2.08}, {"element": "O", "neighbours_ang": "3 La at 2.365, 1 La at 2.449", "bader_charge_e": -1.36}, {"element": "O", "neighbours_ang": "6 La at 2.726, 6 O at 3.139", "bader_charge_e": -1.44}]}, "rigid_opening_r2SCAN": {"columns": ["opening_ang", "energy_J_per_m2", "traction_GPa", "gap_eV"], "rows": ["0 | 0.0 | 0.0 | 4.28", "0.15 | 0.078 | 9.59 | 4.27", "0.3 | 0.264 | 14.6 | 4.22", "0.45 | 0.501 | 16.6 | 4.16", "0.55 | 0.668 | 16.9 | 4.1", "0.6 | 0.753 | 16.8 | 4.07", "0.8 | 1.078 | 15.5 | 3.95", "1.05 | 1.436 | 13.0 | 3.81", "1.4 | 1.826 | 9.44 | 3.59", "1.9 | 2.191 | 5.5 | 2.98", "2.6 | 2.457 | 2.5 | 2.39", "3.6 | 2.605 | 0.78 | 2.04", "apart | 2.686 | – | 2.19"]}, "starts_on_the_coarser_mesh_r2SCAN": [{"start": "the rigid cut", "work_J_per_m2": 1.96, "ended": "as the one given"}, {"start": "the rigid cut", "cut": {"bonds_broken_in_the_cell": "2 La–O of 2.36 Å, 5 La–O of 2.73 Å", "outermost_atoms": "1 O on both faces", "gap_between_its_atomic_planes_ang": 0.09}, "work_J_per_m2": 2.78}, {"start": "a shake of the best", "work_J_per_m2": 1.96}, {"start": "the potential's lowest", "cells": 2, "cut": "another, which is stepped", "work_J_per_m2": 1.76, "ended": "as the one given"}, {"start": "the potential's lowest", "cells": 2, "cut": "another, which is stepped", "work_J_per_m2": 1.78}, {"start": "a shake of the best", "cells": 2, "cut": "another, which is stepped", "work_J_per_m2": 1.76}], "relaxed_slab_r2SCAN": {"slab_gap_eV": 3.62, "ionisation_energy_of_the_highest_filled_level_which_may_be_a_surface_state_eV": 4.49, "outermost_atoms_of_either_face": [{"element": "O", "depth_ang": 0.0, "moved_outwards_ang": 0.13, "moved_sideways_ang": 0.11, "neighbours_ang": "2 La at 2.310, 1 La at 2.353", "bader_charge_e": -1.35}, {"element": "La", "depth_ang": 0.05, "moved_outwards_ang": -0.19, "moved_sideways_ang": 0.04, "neighbours_ang": "3 O at 2.311, 2 O at 2.610", "bader_charge_e": 2.02}, {"element": "O", "depth_ang": 0.38, "moved_outwards_ang": -0.07, "moved_sideways_ang": 0.13, "neighbours_ang": "2 La at 2.287, 1 La at 2.329, 2 O at 2.874", "bader_charge_e": -1.34}, {"element": "O", "depth_ang": 0.42, "moved_outwards_ang": -0.2, "moved_sideways_ang": 0.14, "neighbours_ang": "1 La at 2.511, 2 La at 2.610, 2 La at 2.818, 1 O at 2.917", "bader_charge_e": -1.43}, {"element": "La", "depth_ang": 0.63, "moved_outwards_ang": -0.05, "moved_sideways_ang": 0.02, "neighbours_ang": "2 O at 2.287, 1 O at 2.324, 1 O at 2.458, 2 O at 2.818", "bader_charge_e": 2.06}], "structure": {"cell_ang": [[3.933, 0.0, 0.0], [0.0, 9.161, 0.0], [0.0, 0.0, 26.9]], "atoms_ang": ["La -3.933 4.816 6.438", "O -1.967 3.605 6.389", "O 1.967 -2.670 6.810", "O -1.967 0.478 6.772", "La 0.000 -0.662 7.020", "La -1.967 2.235 8.301", "O 0.000 1.043 8.790", "O 3.933 -4.943 8.672", "O 0.000 -1.826 9.032", "La 1.967 -3.112 9.282", "La 0.000 -0.211 10.831", "O 1.967 -1.513 11.110", "O 5.900 -7.561 11.231", "O 1.967 -4.456 11.235", "La 3.933 -5.746 11.530", "La 1.967 -2.823 13.082", "O 3.933 -4.109 13.351", "O 7.866 -10.132 13.444", "O 3.933 -6.994 13.538", "La 5.900 -8.279 13.807", "La 3.933 -5.356 15.359", "O 5.900 -6.646 15.654", "O 9.833 -12.702 15.658", "O 5.900 -9.589 15.779", "La 7.866 -10.891 16.058", "La 5.900 -7.990 17.607", "O 7.866 -9.277 17.857", "O 11.799 -15.320 18.217", "O 7.866 -12.145 18.099", "La 9.833 -13.337 18.588", "La 7.866 -10.440 19.869", "O 9.833 -11.580 20.117", "O 13.766 -17.593 20.079", "O 9.833 -14.707 20.500", "La 11.799 -15.918 20.450"]}}, "slab_in_the_wider_cell_r2SCAN": {"cell": "7.87 × 9.16 Å", "sort": "a stepped cut, which shares the atoms otherwise between the sides", "slab_gap_eV": 3.38, "ionisation_energy_of_the_highest_filled_level_which_may_be_a_surface_state_eV": 4.6, "outermost_atoms_of_either_face": [{"element": "O", "depth_ang": 0.0, "neighbours_ang": "1 La at 2.300, 2 La at 2.328, 2 O at 2.818", "bader_charge_e": -1.34}, {"element": "O", "depth_ang": 0.08, "neighbours_ang": "3 La at 2.375", "bader_charge_e": -1.4}, {"element": "O", "depth_ang": 0.21, "neighbours_ang": "2 La at 2.340, 1 La at 2.373, 2 O at 2.848", "bader_charge_e": -1.38}, {"element": "La", "depth_ang": 0.25, "neighbours_ang": "1 O at 2.328, 2 O at 2.341, 1 O at 2.373, 1 O at 2.408", "bader_charge_e": 2.05}, {"element": "La", "depth_ang": 1.84, "neighbours_ang": "3 O at 2.379, 1 O at 2.533, 1 O at 2.600, 1 O at 2.613", "bader_charge_e": 2.07}], "structure": {"cell_ang": [[7.866, 0.0, 0.0], [0.0, 9.161, 0.0], [0.0, 0.0, 28.4]], "atoms_ang": ["La 0.168 -0.451 6.650", "La 3.767 -0.449 6.649", "La -1.965 2.175 8.239", "La 1.966 2.367 8.258", "O 0.080 0.986 8.497", "O 3.853 0.988 8.496", "O 1.968 -1.946 6.616", "O 7.745 -5.198 8.645", "O -1.965 0.575 6.479", "O 1.967 1.006 6.403", "La 1.971 -3.083 8.698", "La 5.901 -3.318 8.969", "La -0.016 -0.316 10.439", "La 3.952 -0.313 10.437", "O 1.969 -1.565 10.634", "O 5.900 -1.610 10.734", "O 4.046 -5.192 8.648", "O 9.833 -7.535 10.788", "O -0.119 -1.898 8.553", "O 4.056 -1.895 8.552", "La 3.897 -5.719 11.156", "La 7.902 -5.721 11.156", "La 1.967 -2.823 12.719", "La 5.900 -2.823 12.719", "O 3.933 -4.108 12.987", "O 7.866 -4.108 12.987", "O 5.900 -7.646 10.685", "O 11.800 -10.131 13.081", "O 1.965 -4.413 10.849", "O 5.900 -4.451 10.953", "La 5.900 -8.278 13.443", "La 9.833 -8.278 13.443", "La 3.933 -5.356 14.996", "La 7.866 -5.356 14.996", "O 5.900 -6.641 15.264", "O 9.833 -6.641 15.264", "O 7.866 -10.131 13.081", "O 13.766 -12.664 15.358", "O 3.933 -6.993 13.175", "O 7.866 -6.993 13.175", "La 7.866 -10.811 15.721", "La 11.800 -10.811 15.721", "La 5.864 -7.913 17.284", "La 9.870 -7.915 17.283", "O 7.866 -9.183 17.486", "O 11.801 -9.221 17.590", "O 9.833 -12.664 15.358", "O 15.732 -15.149 17.755", "O 5.900 -9.526 15.452", "O 9.833 -9.526 15.452", "La 9.814 -13.321 18.002", "La 13.783 -13.318 18.000", "La 7.866 -10.316 19.471", "La 11.796 -10.551 19.742", "O 9.710 -11.739 19.887", "O 13.886 -11.736 19.886", "O 11.800 -15.260 17.651", "O 17.586 -17.603 19.792", "O 7.866 -12.024 17.706", "O 11.797 -12.069 17.806", "La 11.800 -16.001 20.182", "La 15.731 -15.809 20.200", "La 10.000 -13.185 21.791", "La 13.599 -13.183 21.789", "O 11.800 -14.640 22.036", "O 15.732 -14.209 21.960", "O 13.887 -17.597 19.794", "O 19.664 -20.849 21.824", "O 9.913 -14.622 19.944", "O 13.686 -14.620 19.943"]}}, "notes_on_the_results": {"doubts": ["A trial of moments didn't converge, so a lower magnetic state may have been missed.", "The narrow slab's relaxation reaches its held middle, whose bonds changed by up to 8.9% and whose forces reach 0.3 eV/Å. So a thicker slab may give a lower work.", "HSE06 gave no result in the wider cell. Its run crashed, or ran out of time or memory."]}, "run_times": ["r²SCAN relaxation of the crystal, in VASP (5 atoms): 415 s on 16 vCPUs (AMD EPYC).", "a search of cuts and their faces on the learned potential PET-MAD (35 atoms): 567 s on 16 vCPUs (AMD EPYC).", "r²SCAN relaxation of a slab, in VASP, 14 runs (35 to 70 atoms): 2,199 to 21,639 s each on 32 vCPUs (AMD EPYC, Intel Xeon).", "r²SCAN trial of moments, in VASP (35 atoms): 12,947 s on 32 vCPUs (AMD EPYC).", "r²SCAN relaxation of a slab, from a shake, in VASP, 2 runs (35 to 70 atoms): 6,052 to 10,379 s each on 32 vCPUs (AMD EPYC).", "r²SCAN single point of a slab, in VASP, 8 runs (35 to 70 atoms): 1,008 to 19,497 s each on 32 vCPUs (AMD EPYC, Intel Xeon).", "a single point, in VASP, with no result: 10,467 s on 32 vCPUs (AMD EPYC).", "r²SCAN single point of the closed cell, in VASP, 2 runs (35 atoms): 326 to 1,407 s each on 32 vCPUs (AMD EPYC, Intel Xeon).", "r²SCAN single point of a partly opened cut, in VASP, 11 runs (35 atoms): 746 to 5,162 s each on 32 vCPUs (AMD EPYC, Intel Xeon).", "PBEsol relaxation of the crystal, in VASP (5 atoms): 121 s on 16 vCPUs (AMD EPYC).", "PBEsol single point of the closed cell, in VASP (35 atoms): 472 s on 32 vCPUs (AMD EPYC).", "PBEsol single point of a slab, in VASP, 4 runs (35 to 70 atoms): 1,530 to 5,857 s each on 32 vCPUs (AMD EPYC).", "PBEsol single point of a partly opened cut, in VASP (35 atoms): 1,689 s on 32 vCPUs (AMD EPYC).", "r²SCAN+rVV10 single point of the closed cell, in VASP (35 atoms): 912 s on 32 vCPUs (Intel Xeon).", "r²SCAN+rVV10 single point of a slab, in VASP, 4 runs (35 to 70 atoms): 3,392 to 16,302 s each on 32 vCPUs (AMD EPYC, Intel Xeon).", "r²SCAN+rVV10 single point of a partly opened cut, in VASP (35 atoms): 716 s on 32 vCPUs (AMD EPYC).", "HSE06 single point of the closed cell, in VASP (35 atoms): 4,305 s on 32 vCPUs (Intel Xeon).", "HSE06 single point of a slab, in VASP (35 atoms): 6,575 s on 32 vCPUs (Intel Xeon).", "a search of faces in a wider cell on the learned potential PET-MAD, 6 runs (70 atoms): 1,170 to 5,214 s each on 16 vCPUs (AMD EPYC, Intel Xeon).", "a single point, in VASP, with no result as it passed its time limit, 2 runs: 36,004 s each on 32 vCPUs (AMD EPYC).", "r²SCAN phonons and stiffness of the unstrained crystal, in VASP (20 atoms): 1,682 s on 32 vCPUs (AMD EPYC)."]}